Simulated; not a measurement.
{"series": "Thermal ALD on Mo(110) with Zn(C2H5)2", "what_changes": "the metal's precursor", "about": "These values are gathered from the members' own records, and the series may have further members that aren't given here. A pair of members is compared in the methods that have both. The methods disagree on it if two put it in opposite orders, each by more than any stated margin, and it's otherwise too close to tell if one is within that margin. Signs are counted likewise. A percentage is null where the mean size is within the margin. Agreement between methods doesn't show that they're right.", "quantities": [{"quantity": "the lowest temperature at which the film grows, limited or not, in K", "methods_and_checks": ["Our own mean-field simulations of thermal ALD on one face of the film, every 25 °C from 50 to 650 °C, with rate constants from plane-wave DFT: rev-vdW-DF2's structures and vibrations, and each functional's single points. Doses are 10 Pa of the precursor for 2 s and 100 Pa of each co-reactant for 10 s. optB88-vdW is close kin to rev-vdW-DF2, and RPBE has no dispersion, which can give a molecule a false barrier to landing. The model has only the film's own surface and buries free carbon only where a quantity says so, so it can miss the decomposition that ends a real window. It assumes that by-products never return, so that an uphill cycle can run, that a dose of Si or B limits itself, and that just one layer of a compound film can react in a cycle, and mixes freely. It also assumes that H and a co-reactant's own species don't crowd the precursor's, though in DFT's layers they do. Many windows rest on that, so a note gives rev-vdW-DF2's value with shared crowding where it differs. Each cycle has its own list of steps, whose choice can change a carbon-bearing precursor's growth hundreds of times, and decide whether there is any. A full layer can jam, since a step's products need their whole size in it, which can give a false lack of growth. Growth can be very sensitive to those sizes: making one residue 7% smaller cut one cycle's a hundredfold, and giving fragments that differ only in H their own sizes, in place of one, moved some onsets by over 200 K, in several functionals alike. Growth counts as the film's where it's near its composition, the precursor doesn't go on depositing with its residues, and no one foreign solid stays favoured, with over one atom a nm² of its foreign elements on the face, through all the doses (in unlimited growth, the precursor's) of the last cycle, or of most of the last ones where they swing. One usually is after some dose, so a real film may be impure. Growth doesn't count as self-limited where a longer dose of the precursor, or of a co-reactant with Al or Zn, was found to raise the deposit steeply, to several layers. All four functionals put every checked deposition from a halide, a carbonyl or RuO4 too far uphill, by about half of its enthalpy's mean size, so a lack of growth, or etching, may be false even where they agree. This model missed our pass mark against published processes (70% of each outcome right, and temperatures within 50 K, better than guessing their median and 75% in order). So did an earlier version, whose cases guided its changes. It ran at its own doses, on flat faces, and is fitted to no case, but wasn't built blind to any. Growth counted, self-limited or not, at any temperature that the paper tried, unless one foreign solid stayed favoured. The figures are rev-vdW-DF2's. Its new cases are too few for a pass. Of 6 processes that grew the metal, it grew it in 3, but all of those are just old cases with one more dose. In 6 that grew an oxide or a nitride, it grew no metal, but nothing else either. For 7 precursors, its temperatures of decomposition were a mean 219 K from the published ones (42% of the absolute temperature; +162 K with its sign), or 120 K (23%; +40 K) if their carbon can become graphite, against 85 K for guessing their median. Many of the published ones are only upper bounds, and one is disputed. On the old cases, which are no test of the changes, it grew the metal in 19 of the 24 that did (RPBE in 4, and rev-vdW-DF2 in 2 if every adsorbate crowds every other), and wrongly in 3 of the 11 that didn't. It was off by 78 K (16%; +58 K) in 18 lowest reported temperatures of growth, against 47 K for guessing, and by 267 K (50%; +255 K) in 8 of decomposition, or 126 K (24%; +37 K) with graphite, against 86 K. Temperatures outside 50 to 650 °C count as those ends, and without graphite 9 of the 15 precursors didn't decompose below 650 °C. Most of the processes that grew the metal burn the ligands of Ru, Rh or Ir, and none confirms the model's growth from a chloride, or of a silicide or an aluminide. The model also missed our pass mark on published processes for Co, Cu, Ni, Pt, W and four nitrides, with no silicide or aluminide among them. They were listed beforehand, but the model was then changed after runs on closely related cycles, and a few weren't calculated. In rev-vdW-DF2 it grew the metal in 13 of 15 that did (7 if every adsorbate crowds every other, and 4 in RPBE), though two of those were only a Cu precursor's own decomposition. The count stayed at 13 until more of nitrogen's steps were added, which made it 14, but that came after these results had been seen, so the gain is no test. It grew the metal in just 2 of 12 more that had been set aside as poorer tests. It grew a conducting nitride in 2 of 10 that did, and only from 450 °C. Of 28 that gave an oxide, another nitride or nothing, it wrongly grew the conductor in 11 (4 with that crowding), and nothing in 14. With O₂ or O₃ as the only co-reactant, all 12 processes of Co, Cu, Ni and W really gave oxides, but it gave the metal in 7. It was off by a mean 122 K (23% of the absolute temperature; +89 K with its sign) in 11 lowest reported temperatures of growth, most of all on the nitrides, against 79 K for guessing their median. In 11 temperatures of decomposition, many only bounds and none on Cu or Ni, it was off by 264 K (51%; +264 K), or 135 K (26%; +84 K) with graphite, against 66 K. Those figures count as 650 °C the 2 that didn't grow below that, and the 7 that didn't decompose (1 with graphite)."], "members": [{"member": "Mo((CH3)3CN)2(N(CH3)2)2", "note": "None up to 923 K in rev-vdW-DF2, r²SCAN+rVV10, optB88-vdW and RPBE. The precursor's carbon has no sink in the model's main runs, so any that stays shuts the face, and limits the growth by assumption. A lack of deposition by the precursor alone, or a window's upper end, is therefore no sign that it's stable. In the other limit, if its carbon can also become graphite with no barrier, which may be too easy, the precursor alone first goes on depositing at 550 °C in rev-vdW-DF2. Only bare C atoms and chains become graphite, so any other fragments can jam the face, and delay that by over 100 K. Zn leaves as fast as its vapour pressure in the model allows at 50 to 100 °C in rev-vdW-DF2; 200 to 250 °C in r²SCAN+rVV10; 50 to 100 °C in optB88-vdW. That rate is an upper bound, and the pressure can be several powers of ten off, so any etching, onset or end of growth there is unsure."}, {"member": "Mo((CH3)3CN)2Cl2", "note": "None up to 923 K in rev-vdW-DF2, r²SCAN+rVV10, optB88-vdW and RPBE. The precursor's carbon has no sink in the model's main runs, so any that stays shuts the face, and limits the growth by assumption. A lack of deposition by the precursor alone, or a window's upper end, is therefore no sign that it's stable. In the other limit, if its carbon can also become graphite with no barrier, which may be too easy, the precursor alone first goes on depositing at 625 °C in rev-vdW-DF2. Only bare C atoms and chains become graphite, so any other fragments can jam the face, and delay that by over 100 K. Zn leaves as fast as its vapour pressure in the model allows at 50 to 100 °C in rev-vdW-DF2; 200 to 250 °C in r²SCAN+rVV10. That rate is an upper bound, and the pressure can be several powers of ten off, so any etching, onset or end of growth there is unsure."}, {"member": "Mo(N(CH3)2)4", "note": "None up to 923 K in rev-vdW-DF2, r²SCAN+rVV10, optB88-vdW and RPBE. The precursor's carbon has no sink in the model's main runs, so any that stays shuts the face, and limits the growth by assumption. A lack of deposition by the precursor alone, or a window's upper end, is therefore no sign that it's stable. In the other limit, if its carbon can also become graphite with no barrier, which may be too easy, the precursor alone first goes on depositing at 525 °C in rev-vdW-DF2. Only bare C atoms and chains become graphite, so any other fragments can jam the face, and delay that by over 100 K. Zn leaves as fast as its vapour pressure in the model allows at 50 to 100 °C in rev-vdW-DF2; 200 to 250 °C in r²SCAN+rVV10; 50 to 75 °C in optB88-vdW. That rate is an upper bound, and the pressure can be several powers of ten off, so any etching, onset or end of growth there is unsure."}, {"member": "Mo(acac)3", "note": "None up to 923 K in rev-vdW-DF2, r²SCAN+rVV10, optB88-vdW and RPBE. In rev-vdW-DF2 and optB88-vdW it may lie at a temperature above 673 K whose equations couldn't be integrated. As the precursor lands, a ligand already lets go of much of its hold on the metal, so its binding includes that, and its first barriers aren't those of the whole molecule. Whether a search finds such a form is partly chance, and can make similar precursors' binding differ by over 2 eV. The precursor's carbon has no sink in the model's main runs, so any that stays shuts the face, and limits the growth by assumption. A lack of deposition by the precursor alone, or a window's upper end, is therefore no sign that it's stable. In the other limit, if its carbon can also become graphite with no barrier, which may be too easy, the precursor alone first goes on depositing at 625 °C in rev-vdW-DF2. Only bare C atoms and chains become graphite, so any other fragments can jam the face, and delay that by over 100 K. In rev-vdW-DF2 and optB88-vdW the equations couldn't be integrated at some temperatures up to 400 °C, which count as giving no growth. Zn leaves as fast as its vapour pressure in the model allows at 50 to 75 °C in rev-vdW-DF2; 200 to 250 °C in r²SCAN+rVV10; 50 to 75 °C in optB88-vdW. That rate is an upper bound, and the pressure can be several powers of ten off, so any etching, onset or end of growth there is unsure."}, {"member": "MoBr4", "note": "None up to 923 K in rev-vdW-DF2, r²SCAN+rVV10, optB88-vdW and RPBE. With shared crowding, 723 K. The cycles already deposit from 323 K in RPBE (solid Mo2C), and only the favouring of that solid keeps this from counting. How much of it would form wasn't calculated. Zn leaves as fast as its vapour pressure in the model allows at 50 °C in rev-vdW-DF2; 200 °C in r²SCAN+rVV10. That rate is an upper bound, and the pressure can be several powers of ten off, so any etching, onset or end of growth there is unsure."}, {"member": "MoCl4", "note": "None up to 923 K in rev-vdW-DF2, r²SCAN+rVV10, optB88-vdW and RPBE. The cycles already deposit from 323 K in RPBE (solid Mo2C), and only the favouring of that solid keeps this from counting. How much of it would form wasn't calculated. Zn leaves as fast as its vapour pressure in the model allows at 200 °C in r²SCAN+rVV10. That rate is an upper bound, and the pressure can be several powers of ten off, so any etching, onset or end of growth there is unsure."}, {"member": "MoCl5", "note": "None up to 923 K in rev-vdW-DF2, r²SCAN+rVV10, optB88-vdW and RPBE. MoCl4 or Zn leaves as fast as its vapour pressure in the model allows at 275 to 300 °C in r²SCAN+rVV10; 50 °C in optB88-vdW. That rate is an upper bound, and the pressure can be several powers of ten off, so any etching, onset or end of growth there is unsure."}, {"member": "MoCp2Cl2", "note": "None up to 923 K in rev-vdW-DF2, r²SCAN+rVV10, optB88-vdW and RPBE. As the precursor lands, a ligand already lets go of much of its hold on the metal, so its binding includes that, and its first barriers aren't those of the whole molecule. Whether a search finds such a form is partly chance, and can make similar precursors' binding differ by over 2 eV. The precursor's carbon has no sink in the model's main runs, so any that stays shuts the face, and limits the growth by assumption. A lack of deposition by the precursor alone, or a window's upper end, is therefore no sign that it's stable. In the other limit, if its carbon can also become graphite with no barrier, which may be too easy, the precursor alone first goes on depositing at 400 °C in rev-vdW-DF2. Only bare C atoms and chains become graphite, so any other fragments can jam the face, and delay that by over 100 K. Zn leaves as fast as its vapour pressure in the model allows at 100 °C in rev-vdW-DF2; 200 °C in r²SCAN+rVV10. That rate is an upper bound, and the pressure can be several powers of ten off, so any etching, onset or end of growth there is unsure."}, {"member": "MoF5", "note": "None up to 923 K in rev-vdW-DF2, r²SCAN+rVV10, optB88-vdW and RPBE. MoF4 or Zn leaves as fast as its vapour pressure in the model allows at 100 °C in rev-vdW-DF2; 175 to 225 °C in r²SCAN+rVV10; 150 to 175 °C in optB88-vdW. That rate is an upper bound, and the pressure can be several powers of ten off, so any etching, onset or end of growth there is unsure."}, {"member": "MoF6", "note": "None up to 923 K in rev-vdW-DF2, r²SCAN+rVV10, optB88-vdW and RPBE. Zn leaves as fast as its vapour pressure in the model allows at 200 °C in r²SCAN+rVV10. That rate is an upper bound, and the pressure can be several powers of ten off, so any etching, onset or end of growth there is unsure."}, {"member": "MoI4", "note": "None up to 923 K in rev-vdW-DF2, r²SCAN+rVV10, optB88-vdW and RPBE. The cycles already deposit from 448 K in RPBE (solid C), and only the favouring of that solid keeps this from counting. How much of it would form wasn't calculated. MoI3 or Zn leaves as fast as its vapour pressure in the model allows at 400 to 425 °C in rev-vdW-DF2; 200 and 425 to 525 °C in r²SCAN+rVV10; 425 to 450 °C in optB88-vdW. That rate is an upper bound, and the pressure can be several powers of ten off, so any etching, onset or end of growth there is unsure. In rev-vdW-DF2 MoI4's dose is over 10,000 times its vapour pressure at 50 to 75 °C, so it would probably just condense there. The model doesn't let it, so any growth there may be false. At 175 °C in RPBE the cycles don't settle, but swing, and their mean is given. Such swings need the model's uniform layer, and may not be real."}, {"member": "MoO2(acac)2", "note": "None up to 923 K in rev-vdW-DF2, r²SCAN+rVV10, optB88-vdW and RPBE. In rev-vdW-DF2 and optB88-vdW it may lie at a temperature above 673 K whose equations couldn't be integrated. The precursor's carbon has no sink in the model's main runs, so any that stays shuts the face, and limits the growth by assumption. A lack of deposition by the precursor alone, or a window's upper end, is therefore no sign that it's stable. In the other limit, if its carbon can also become graphite with no barrier, which may be too easy, the precursor alone first goes on depositing at 625 °C in rev-vdW-DF2. Only bare C atoms and chains become graphite, so any other fragments can jam the face, and delay that by over 100 K. In optB88-vdW the equations couldn't be integrated at some temperatures up to 400 °C, which count as giving no growth. Zn leaves as fast as its vapour pressure in the model allows at 75 to 100 °C in rev-vdW-DF2; 200 to 225 °C in r²SCAN+rVV10; 50 to 75 °C in optB88-vdW. That rate is an upper bound, and the pressure can be several powers of ten off, so any etching, onset or end of growth there is unsure."}, {"member": "MoO2Br2", "note": "None up to 923 K in rev-vdW-DF2 and r²SCAN+rVV10. Zn leaves as fast as its vapour pressure in the model allows at 200 °C in r²SCAN+rVV10. That rate is an upper bound, and the pressure can be several powers of ten off, so any etching, onset or end of growth there is unsure. Near or below the simulated amounts of O*, DFT's layers rebuild the face or react, so their saturation is unsure, and a real face may go on reacting."}, {"member": "MoO2Cl2", "note": "None up to 923 K in rev-vdW-DF2 and r²SCAN+rVV10. How much of it would form wasn't calculated. Zn leaves as fast as its vapour pressure in the model allows at 200 °C in r²SCAN+rVV10. That rate is an upper bound, and the pressure can be several powers of ten off, so any etching, onset or end of growth there is unsure. Near or below the simulated amounts of O*, DFT's layers rebuild the face or react, so their saturation is unsure, and a real face may go on reacting."}, {"member": "MoO2F2", "note": "None up to 923 K in rev-vdW-DF2 and r²SCAN+rVV10. How much of it would form wasn't calculated. Zn leaves as fast as its vapour pressure in the model allows at 50 °C in rev-vdW-DF2; 200 °C in r²SCAN+rVV10. That rate is an upper bound, and the pressure can be several powers of ten off, so any etching, onset or end of growth there is unsure. Near or below the simulated amounts of O*, DFT's layers rebuild the face or react, so their saturation is unsure, and a real face may go on reacting."}, {"member": "MoO2I2", "note": "None up to 923 K in rev-vdW-DF2 and r²SCAN+rVV10. How much of it would form wasn't calculated. Zn leaves as fast as its vapour pressure in the model allows at 200 °C in r²SCAN+rVV10. That rate is an upper bound, and the pressure can be several powers of ten off, so any etching, onset or end of growth there is unsure. In rev-vdW-DF2 MoO2I2's dose is over 10,000 times its vapour pressure at 50 to 75 °C, so it would probably just condense there. The model doesn't let it, so any growth there may be false. Near or below the simulated amounts of O*, DFT's layers rebuild the face or react, so their saturation is unsure, and a real face may go on reacting."}, {"member": "MoOCl3", "note": "None up to 923 K in rev-vdW-DF2, r²SCAN+rVV10 and RPBE. With shared crowding, 648 K. How much of it would form wasn't calculated. MoCl3 or MoCl4 or MoOCl2 or Zn leaves as fast as its vapour pressure in the model allows at 200 and 250 °C in r²SCAN+rVV10; 50 to 150 and 350 to 375 °C in optB88-vdW. That rate is an upper bound, and the pressure can be several powers of ten off, so any etching, onset or end of growth there is unsure. "}, {"member": "MoOCl4", "note": "None up to 923 K in rev-vdW-DF2, r²SCAN+rVV10, optB88-vdW and RPBE. Near or below the simulated amounts of O*, DFT's layers rebuild the face or react, so their saturation is unsure, and a real face may go on reacting."}, {"member": "MoOF4", "note": "None up to 923 K in rev-vdW-DF2, r²SCAN+rVV10, optB88-vdW and RPBE. How much of it would form wasn't calculated. Zn or ZnF2 leaves as fast as its vapour pressure in the model allows at 75 °C in rev-vdW-DF2; 200 and 425 to 450 °C in r²SCAN+rVV10. That rate is an upper bound, and the pressure can be several powers of ten off, so any etching, onset or end of growth there is unsure."}]}, {"quantity": "the lowest temperature at which the precursor by itself goes on depositing its metal, or a carbide, nitride, oxide or phosphide of it, in K", "methods_and_checks": ["Our own mean-field simulations of thermal ALD on one face of the film, every 25 °C from 50 to 650 °C, with rate constants from plane-wave DFT: rev-vdW-DF2's structures and vibrations, and each functional's single points. Doses are 10 Pa of the precursor for 2 s and 100 Pa of each co-reactant for 10 s. optB88-vdW is close kin to rev-vdW-DF2, and RPBE has no dispersion, which can give a molecule a false barrier to landing. The model has only the film's own surface and buries free carbon only where a quantity says so, so it can miss the decomposition that ends a real window. It assumes that by-products never return, so that an uphill cycle can run, that a dose of Si or B limits itself, and that just one layer of a compound film can react in a cycle, and mixes freely. It also assumes that H and a co-reactant's own species don't crowd the precursor's, though in DFT's layers they do. Many windows rest on that, so a note gives rev-vdW-DF2's value with shared crowding where it differs. Each cycle has its own list of steps, whose choice can change a carbon-bearing precursor's growth hundreds of times, and decide whether there is any. A full layer can jam, since a step's products need their whole size in it, which can give a false lack of growth. Growth can be very sensitive to those sizes: making one residue 7% smaller cut one cycle's a hundredfold, and giving fragments that differ only in H their own sizes, in place of one, moved some onsets by over 200 K, in several functionals alike. Growth counts as the film's where it's near its composition, the precursor doesn't go on depositing with its residues, and no one foreign solid stays favoured, with over one atom a nm² of its foreign elements on the face, through all the doses (in unlimited growth, the precursor's) of the last cycle, or of most of the last ones where they swing. One usually is after some dose, so a real film may be impure. Growth doesn't count as self-limited where a longer dose of the precursor, or of a co-reactant with Al or Zn, was found to raise the deposit steeply, to several layers. All four functionals put every checked deposition from a halide, a carbonyl or RuO4 too far uphill, by about half of its enthalpy's mean size, so a lack of growth, or etching, may be false even where they agree. This model missed our pass mark against published processes (70% of each outcome right, and temperatures within 50 K, better than guessing their median and 75% in order). So did an earlier version, whose cases guided its changes. It ran at its own doses, on flat faces, and is fitted to no case, but wasn't built blind to any. Growth counted, self-limited or not, at any temperature that the paper tried, unless one foreign solid stayed favoured. The figures are rev-vdW-DF2's. Its new cases are too few for a pass. Of 6 processes that grew the metal, it grew it in 3, but all of those are just old cases with one more dose. In 6 that grew an oxide or a nitride, it grew no metal, but nothing else either. For 7 precursors, its temperatures of decomposition were a mean 219 K from the published ones (42% of the absolute temperature; +162 K with its sign), or 120 K (23%; +40 K) if their carbon can become graphite, against 85 K for guessing their median. Many of the published ones are only upper bounds, and one is disputed. On the old cases, which are no test of the changes, it grew the metal in 19 of the 24 that did (RPBE in 4, and rev-vdW-DF2 in 2 if every adsorbate crowds every other), and wrongly in 3 of the 11 that didn't. It was off by 78 K (16%; +58 K) in 18 lowest reported temperatures of growth, against 47 K for guessing, and by 267 K (50%; +255 K) in 8 of decomposition, or 126 K (24%; +37 K) with graphite, against 86 K. Temperatures outside 50 to 650 °C count as those ends, and without graphite 9 of the 15 precursors didn't decompose below 650 °C. Most of the processes that grew the metal burn the ligands of Ru, Rh or Ir, and none confirms the model's growth from a chloride, or of a silicide or an aluminide. The model also missed our pass mark on published processes for Co, Cu, Ni, Pt, W and four nitrides, with no silicide or aluminide among them. They were listed beforehand, but the model was then changed after runs on closely related cycles, and a few weren't calculated. In rev-vdW-DF2 it grew the metal in 13 of 15 that did (7 if every adsorbate crowds every other, and 4 in RPBE), though two of those were only a Cu precursor's own decomposition. The count stayed at 13 until more of nitrogen's steps were added, which made it 14, but that came after these results had been seen, so the gain is no test. It grew the metal in just 2 of 12 more that had been set aside as poorer tests. It grew a conducting nitride in 2 of 10 that did, and only from 450 °C. Of 28 that gave an oxide, another nitride or nothing, it wrongly grew the conductor in 11 (4 with that crowding), and nothing in 14. With O₂ or O₃ as the only co-reactant, all 12 processes of Co, Cu, Ni and W really gave oxides, but it gave the metal in 7. It was off by a mean 122 K (23% of the absolute temperature; +89 K with its sign) in 11 lowest reported temperatures of growth, most of all on the nitrides, against 79 K for guessing their median. In 11 temperatures of decomposition, many only bounds and none on Cu or Ni, it was off by 264 K (51%; +264 K), or 135 K (26%; +84 K) with graphite, against 66 K. Those figures count as 650 °C the 2 that didn't grow below that, and the 7 that didn't decompose (1 with graphite)."], "members": [{"member": "Mo((CH3)3CN)2(N(CH3)2)2", "note": "No temperature can be given in rev-vdW-DF2, r²SCAN+rVV10, optB88-vdW and RPBE. The precursor's carbon has no sink in the model's main runs, so any that stays shuts the face, and limits the growth by assumption. A lack of deposition by the precursor alone, or a window's upper end, is therefore no sign that it's stable. In the other limit, if its carbon can also become graphite with no barrier, which may be too easy, the precursor alone first goes on depositing at 550 °C in rev-vdW-DF2. Only bare C atoms and chains become graphite, so any other fragments can jam the face, and delay that by over 100 K."}, {"member": "Mo((CH3)3CN)2Cl2", "note": "No temperature can be given in rev-vdW-DF2, r²SCAN+rVV10, optB88-vdW and RPBE. The precursor's carbon has no sink in the model's main runs, so any that stays shuts the face, and limits the growth by assumption. A lack of deposition by the precursor alone, or a window's upper end, is therefore no sign that it's stable. In the other limit, if its carbon can also become graphite with no barrier, which may be too easy, the precursor alone first goes on depositing at 625 °C in rev-vdW-DF2. Only bare C atoms and chains become graphite, so any other fragments can jam the face, and delay that by over 100 K."}, {"member": "Mo(N(CH3)2)4", "note": "No temperature can be given in rev-vdW-DF2, r²SCAN+rVV10, optB88-vdW and RPBE. The precursor's carbon has no sink in the model's main runs, so any that stays shuts the face, and limits the growth by assumption. A lack of deposition by the precursor alone, or a window's upper end, is therefore no sign that it's stable. In the other limit, if its carbon can also become graphite with no barrier, which may be too easy, the precursor alone first goes on depositing at 525 °C in rev-vdW-DF2. Only bare C atoms and chains become graphite, so any other fragments can jam the face, and delay that by over 100 K."}, {"member": "Mo(acac)3", "note": "No temperature can be given in rev-vdW-DF2, r²SCAN+rVV10, optB88-vdW and RPBE. In rev-vdW-DF2 and optB88-vdW it may lie at a temperature above 673 K whose equations couldn't be integrated. As the precursor lands, a ligand already lets go of much of its hold on the metal, so its binding includes that, and its first barriers aren't those of the whole molecule. Whether a search finds such a form is partly chance, and can make similar precursors' binding differ by over 2 eV. The precursor's carbon has no sink in the model's main runs, so any that stays shuts the face, and limits the growth by assumption. A lack of deposition by the precursor alone, or a window's upper end, is therefore no sign that it's stable. In the other limit, if its carbon can also become graphite with no barrier, which may be too easy, the precursor alone first goes on depositing at 625 °C in rev-vdW-DF2. Only bare C atoms and chains become graphite, so any other fragments can jam the face, and delay that by over 100 K. In rev-vdW-DF2 and optB88-vdW the equations couldn't be integrated at some temperatures up to 400 °C, which count as giving no growth."}, {"member": "MoBr4", "note": "None up to 923 K in RPBE.", "rev-vdW-DF2": 723.0, "optB88-vdW": 748.0}, {"member": "MoCl4", "note": "None up to 923 K in rev-vdW-DF2, r²SCAN+rVV10, optB88-vdW and RPBE."}, {"member": "MoCl5", "note": "None up to 923 K in rev-vdW-DF2, r²SCAN+rVV10, optB88-vdW and RPBE. MoCl4 leaves as fast as its vapour pressure in the model allows at 50 °C in optB88-vdW. That rate is an upper bound, and the pressure can be several powers of ten off, so any etching, onset or end of growth there is unsure."}, {"member": "MoCp2Cl2", "note": "No temperature can be given in rev-vdW-DF2, r²SCAN+rVV10, optB88-vdW and RPBE. As the precursor lands, a ligand already lets go of much of its hold on the metal, so its binding includes that, and its first barriers aren't those of the whole molecule. Whether a search finds such a form is partly chance, and can make similar precursors' binding differ by over 2 eV. The precursor's carbon has no sink in the model's main runs, so any that stays shuts the face, and limits the growth by assumption. A lack of deposition by the precursor alone, or a window's upper end, is therefore no sign that it's stable. In the other limit, if its carbon can also become graphite with no barrier, which may be too easy, the precursor alone first goes on depositing at 400 °C in rev-vdW-DF2. Only bare C atoms and chains become graphite, so any other fragments can jam the face, and delay that by over 100 K."}, {"member": "MoF5", "note": "None up to 923 K in rev-vdW-DF2 and RPBE. MoF4 leaves as fast as its vapour pressure in the model allows at 100 °C in rev-vdW-DF2; 175 to 225 °C in r²SCAN+rVV10; 150 to 175 °C in optB88-vdW. That rate is an upper bound, and the pressure can be several powers of ten off, so any etching, onset or end of growth there is unsure.", "r²SCAN+rVV10": 448.0, "optB88-vdW": 423.0}, {"member": "MoF6", "note": "None up to 923 K in rev-vdW-DF2, r²SCAN+rVV10, optB88-vdW and RPBE."}, {"member": "MoI4", "note": "MoI3 leaves as fast as its vapour pressure in the model allows at 400 to 425 °C in rev-vdW-DF2; 425 to 525 °C in r²SCAN+rVV10; 425 to 450 °C in optB88-vdW. That rate is an upper bound, and the pressure can be several powers of ten off, so any etching, onset or end of growth there is unsure. In rev-vdW-DF2 MoI4's dose is over 10,000 times its vapour pressure at 50 to 75 °C, so it would probably just condense there. The model doesn't let it, so any growth there may be false.", "rev-vdW-DF2": 523.0, "r²SCAN+rVV10": 623.0, "optB88-vdW": 548.0, "RPBE": 448.0}, {"member": "MoO2(acac)2", "note": "No temperature can be given in rev-vdW-DF2, r²SCAN+rVV10, optB88-vdW and RPBE. In rev-vdW-DF2 and optB88-vdW it may lie at a temperature above 673 K whose equations couldn't be integrated. The precursor's carbon has no sink in the model's main runs, so any that stays shuts the face, and limits the growth by assumption. A lack of deposition by the precursor alone, or a window's upper end, is therefore no sign that it's stable. In the other limit, if its carbon can also become graphite with no barrier, which may be too easy, the precursor alone first goes on depositing at 625 °C in rev-vdW-DF2. Only bare C atoms and chains become graphite, so any other fragments can jam the face, and delay that by over 100 K. In optB88-vdW the equations couldn't be integrated at some temperatures up to 400 °C, which count as giving no growth."}, {"member": "MoO2Br2", "note": "None up to 923 K in rev-vdW-DF2, r²SCAN+rVV10, optB88-vdW and RPBE. Near or below the simulated amounts of O*, DFT's layers rebuild the face or react, so their saturation is unsure, and a real face may go on reacting."}, {"member": "MoO2Cl2", "note": "None up to 923 K in rev-vdW-DF2, r²SCAN+rVV10, optB88-vdW and RPBE. Near or below the simulated amounts of O*, DFT's layers rebuild the face or react, so their saturation is unsure, and a real face may go on reacting."}, {"member": "MoO2F2", "note": "None up to 923 K in rev-vdW-DF2, r²SCAN+rVV10, optB88-vdW and RPBE. Near or below the simulated amounts of O*, DFT's layers rebuild the face or react, so their saturation is unsure, and a real face may go on reacting."}, {"member": "MoO2I2", "note": "None up to 923 K in rev-vdW-DF2, r²SCAN+rVV10, optB88-vdW and RPBE. In rev-vdW-DF2 MoO2I2's dose is over 10,000 times its vapour pressure at 50 to 75 °C, so it would probably just condense there. The model doesn't let it, so any growth there may be false. Near or below the simulated amounts of O*, DFT's layers rebuild the face or react, so their saturation is unsure, and a real face may go on reacting."}, {"member": "MoOCl3", "note": "None up to 923 K in r²SCAN+rVV10, optB88-vdW and RPBE. MoCl3 or MoCl4 or MoOCl2 leaves as fast as its vapour pressure in the model allows at 50 to 150 and 350 to 375 °C in optB88-vdW. That rate is an upper bound, and the pressure can be several powers of ten off, so any etching, onset or end of growth there is unsure.", "rev-vdW-DF2": 648.0}, {"member": "MoOCl4", "note": "None up to 923 K in rev-vdW-DF2, r²SCAN+rVV10, optB88-vdW and RPBE. Near or below the simulated amounts of O*, DFT's layers rebuild the face or react, so their saturation is unsure, and a real face may go on reacting."}, {"member": "MoOF4", "note": "None up to 923 K in rev-vdW-DF2, r²SCAN+rVV10, optB88-vdW and RPBE."}]}, {"quantity": "the lowest temperature at which one dose of the precursor by itself leaves a C atom a nm² in broken ligands, in K", "methods_and_checks": ["Our own mean-field simulations of thermal ALD on one face of the film, every 25 °C from 50 to 650 °C, with rate constants from plane-wave DFT: rev-vdW-DF2's structures and vibrations, and each functional's single points. Doses are 10 Pa of the precursor for 2 s and 100 Pa of each co-reactant for 10 s. optB88-vdW is close kin to rev-vdW-DF2, and RPBE has no dispersion, which can give a molecule a false barrier to landing. The model has only the film's own surface and buries free carbon only where a quantity says so, so it can miss the decomposition that ends a real window. It assumes that by-products never return, so that an uphill cycle can run, that a dose of Si or B limits itself, and that just one layer of a compound film can react in a cycle, and mixes freely. It also assumes that H and a co-reactant's own species don't crowd the precursor's, though in DFT's layers they do. Many windows rest on that, so a note gives rev-vdW-DF2's value with shared crowding where it differs. Each cycle has its own list of steps, whose choice can change a carbon-bearing precursor's growth hundreds of times, and decide whether there is any. A full layer can jam, since a step's products need their whole size in it, which can give a false lack of growth. Growth can be very sensitive to those sizes: making one residue 7% smaller cut one cycle's a hundredfold, and giving fragments that differ only in H their own sizes, in place of one, moved some onsets by over 200 K, in several functionals alike. Growth counts as the film's where it's near its composition, the precursor doesn't go on depositing with its residues, and no one foreign solid stays favoured, with over one atom a nm² of its foreign elements on the face, through all the doses (in unlimited growth, the precursor's) of the last cycle, or of most of the last ones where they swing. One usually is after some dose, so a real film may be impure. Growth doesn't count as self-limited where a longer dose of the precursor, or of a co-reactant with Al or Zn, was found to raise the deposit steeply, to several layers. All four functionals put every checked deposition from a halide, a carbonyl or RuO4 too far uphill, by about half of its enthalpy's mean size, so a lack of growth, or etching, may be false even where they agree. This model missed our pass mark against published processes (70% of each outcome right, and temperatures within 50 K, better than guessing their median and 75% in order). So did an earlier version, whose cases guided its changes. It ran at its own doses, on flat faces, and is fitted to no case, but wasn't built blind to any. Growth counted, self-limited or not, at any temperature that the paper tried, unless one foreign solid stayed favoured. The figures are rev-vdW-DF2's. Its new cases are too few for a pass. Of 6 processes that grew the metal, it grew it in 3, but all of those are just old cases with one more dose. In 6 that grew an oxide or a nitride, it grew no metal, but nothing else either. For 7 precursors, its temperatures of decomposition were a mean 219 K from the published ones (42% of the absolute temperature; +162 K with its sign), or 120 K (23%; +40 K) if their carbon can become graphite, against 85 K for guessing their median. Many of the published ones are only upper bounds, and one is disputed. On the old cases, which are no test of the changes, it grew the metal in 19 of the 24 that did (RPBE in 4, and rev-vdW-DF2 in 2 if every adsorbate crowds every other), and wrongly in 3 of the 11 that didn't. It was off by 78 K (16%; +58 K) in 18 lowest reported temperatures of growth, against 47 K for guessing, and by 267 K (50%; +255 K) in 8 of decomposition, or 126 K (24%; +37 K) with graphite, against 86 K. Temperatures outside 50 to 650 °C count as those ends, and without graphite 9 of the 15 precursors didn't decompose below 650 °C. Most of the processes that grew the metal burn the ligands of Ru, Rh or Ir, and none confirms the model's growth from a chloride, or of a silicide or an aluminide. The model also missed our pass mark on published processes for Co, Cu, Ni, Pt, W and four nitrides, with no silicide or aluminide among them. They were listed beforehand, but the model was then changed after runs on closely related cycles, and a few weren't calculated. In rev-vdW-DF2 it grew the metal in 13 of 15 that did (7 if every adsorbate crowds every other, and 4 in RPBE), though two of those were only a Cu precursor's own decomposition. The count stayed at 13 until more of nitrogen's steps were added, which made it 14, but that came after these results had been seen, so the gain is no test. It grew the metal in just 2 of 12 more that had been set aside as poorer tests. It grew a conducting nitride in 2 of 10 that did, and only from 450 °C. Of 28 that gave an oxide, another nitride or nothing, it wrongly grew the conductor in 11 (4 with that crowding), and nothing in 14. With O₂ or O₃ as the only co-reactant, all 12 processes of Co, Cu, Ni and W really gave oxides, but it gave the metal in 7. It was off by a mean 122 K (23% of the absolute temperature; +89 K with its sign) in 11 lowest reported temperatures of growth, most of all on the nitrides, against 79 K for guessing their median. In 11 temperatures of decomposition, many only bounds and none on Cu or Ni, it was off by 264 K (51%; +264 K), or 135 K (26%; +84 K) with graphite, against 66 K. Those figures count as 650 °C the 2 that didn't grow below that, and the 7 that didn't decompose (1 with graphite)."], "members": [{"member": "Mo((CH3)3CN)2(N(CH3)2)2", "note": "None up to 923 K in RPBE. Perhaps lower in rev-vdW-DF2, r²SCAN+rVV10 and optB88-vdW. The precursor's carbon has no sink in the model's main runs, so any that stays shuts the face, and limits the growth by assumption. A lack of deposition by the precursor alone, or a window's upper end, is therefore no sign that it's stable. In the other limit, if its carbon can also become graphite with no barrier, which may be too easy, the precursor alone first goes on depositing at 550 °C in rev-vdW-DF2. Only bare C atoms and chains become graphite, so any other fragments can jam the face, and delay that by over 100 K.", "rev-vdW-DF2": 323.0, "r²SCAN+rVV10": 323.0, "optB88-vdW": 323.0}, {"member": "Mo((CH3)3CN)2Cl2", "note": "Perhaps lower in rev-vdW-DF2, r²SCAN+rVV10, optB88-vdW and RPBE. The precursor's carbon has no sink in the model's main runs, so any that stays shuts the face, and limits the growth by assumption. A lack of deposition by the precursor alone, or a window's upper end, is therefore no sign that it's stable. In the other limit, if its carbon can also become graphite with no barrier, which may be too easy, the precursor alone first goes on depositing at 625 °C in rev-vdW-DF2. Only bare C atoms and chains become graphite, so any other fragments can jam the face, and delay that by over 100 K.", "rev-vdW-DF2": 323.0, "r²SCAN+rVV10": 323.0, "optB88-vdW": 323.0, "RPBE": 323.0}, {"member": "Mo(N(CH3)2)4", "note": "Perhaps lower in rev-vdW-DF2, r²SCAN+rVV10, optB88-vdW and RPBE. The precursor's carbon has no sink in the model's main runs, so any that stays shuts the face, and limits the growth by assumption. A lack of deposition by the precursor alone, or a window's upper end, is therefore no sign that it's stable. In the other limit, if its carbon can also become graphite with no barrier, which may be too easy, the precursor alone first goes on depositing at 525 °C in rev-vdW-DF2. Only bare C atoms and chains become graphite, so any other fragments can jam the face, and delay that by over 100 K.", "rev-vdW-DF2": 323.0, "r²SCAN+rVV10": 323.0, "optB88-vdW": 323.0, "RPBE": 323.0}, {"member": "Mo(acac)3", "note": "Perhaps lower in RPBE. With shared crowding, 373 K. As the precursor lands, a ligand already lets go of much of its hold on the metal, so its binding includes that, and its first barriers aren't those of the whole molecule. Whether a search finds such a form is partly chance, and can make similar precursors' binding differ by over 2 eV. The precursor's carbon has no sink in the model's main runs, so any that stays shuts the face, and limits the growth by assumption. A lack of deposition by the precursor alone, or a window's upper end, is therefore no sign that it's stable. In the other limit, if its carbon can also become graphite with no barrier, which may be too easy, the precursor alone first goes on depositing at 625 °C in rev-vdW-DF2. Only bare C atoms and chains become graphite, so any other fragments can jam the face, and delay that by over 100 K. In rev-vdW-DF2 and optB88-vdW the equations couldn't be integrated at some temperatures up to 400 °C, which count as giving no growth.", "r²SCAN+rVV10": 423.0, "RPBE": 323.0}, {"member": "MoCp2Cl2", "note": "Perhaps lower in rev-vdW-DF2, r²SCAN+rVV10, optB88-vdW and RPBE. As the precursor lands, a ligand already lets go of much of its hold on the metal, so its binding includes that, and its first barriers aren't those of the whole molecule. Whether a search finds such a form is partly chance, and can make similar precursors' binding differ by over 2 eV. The precursor's carbon has no sink in the model's main runs, so any that stays shuts the face, and limits the growth by assumption. A lack of deposition by the precursor alone, or a window's upper end, is therefore no sign that it's stable. In the other limit, if its carbon can also become graphite with no barrier, which may be too easy, the precursor alone first goes on depositing at 400 °C in rev-vdW-DF2. Only bare C atoms and chains become graphite, so any other fragments can jam the face, and delay that by over 100 K.", "rev-vdW-DF2": 323.0, "r²SCAN+rVV10": 323.0, "optB88-vdW": 323.0, "RPBE": 323.0}, {"member": "MoO2(acac)2", "note": "Perhaps lower in rev-vdW-DF2, r²SCAN+rVV10, optB88-vdW and RPBE. The precursor's carbon has no sink in the model's main runs, so any that stays shuts the face, and limits the growth by assumption. A lack of deposition by the precursor alone, or a window's upper end, is therefore no sign that it's stable. In the other limit, if its carbon can also become graphite with no barrier, which may be too easy, the precursor alone first goes on depositing at 625 °C in rev-vdW-DF2. Only bare C atoms and chains become graphite, so any other fragments can jam the face, and delay that by over 100 K. In optB88-vdW the equations couldn't be integrated at some temperatures up to 400 °C, which count as giving no growth.", "rev-vdW-DF2": 323.0, "r²SCAN+rVV10": 323.0, "optB88-vdW": 323.0, "RPBE": 323.0}]}, {"quantity": "the lowest temperature at which the precursor by itself goes on depositing if its carbon can also become graphite with no barrier, in K", "methods_and_checks": ["Our own mean-field simulations of thermal ALD on one face of the film, every 25 °C from 50 to 650 °C, with rate constants from plane-wave DFT: rev-vdW-DF2's structures and vibrations, and each functional's single points. Doses are 10 Pa of the precursor for 2 s and 100 Pa of each co-reactant for 10 s. optB88-vdW is close kin to rev-vdW-DF2, and RPBE has no dispersion, which can give a molecule a false barrier to landing. The model has only the film's own surface and buries free carbon only where a quantity says so, so it can miss the decomposition that ends a real window. It assumes that by-products never return, so that an uphill cycle can run, that a dose of Si or B limits itself, and that just one layer of a compound film can react in a cycle, and mixes freely. It also assumes that H and a co-reactant's own species don't crowd the precursor's, though in DFT's layers they do. Many windows rest on that, so a note gives rev-vdW-DF2's value with shared crowding where it differs. Each cycle has its own list of steps, whose choice can change a carbon-bearing precursor's growth hundreds of times, and decide whether there is any. A full layer can jam, since a step's products need their whole size in it, which can give a false lack of growth. Growth can be very sensitive to those sizes: making one residue 7% smaller cut one cycle's a hundredfold, and giving fragments that differ only in H their own sizes, in place of one, moved some onsets by over 200 K, in several functionals alike. Growth counts as the film's where it's near its composition, the precursor doesn't go on depositing with its residues, and no one foreign solid stays favoured, with over one atom a nm² of its foreign elements on the face, through all the doses (in unlimited growth, the precursor's) of the last cycle, or of most of the last ones where they swing. One usually is after some dose, so a real film may be impure. Growth doesn't count as self-limited where a longer dose of the precursor, or of a co-reactant with Al or Zn, was found to raise the deposit steeply, to several layers. All four functionals put every checked deposition from a halide, a carbonyl or RuO4 too far uphill, by about half of its enthalpy's mean size, so a lack of growth, or etching, may be false even where they agree. This model missed our pass mark against published processes (70% of each outcome right, and temperatures within 50 K, better than guessing their median and 75% in order). So did an earlier version, whose cases guided its changes. It ran at its own doses, on flat faces, and is fitted to no case, but wasn't built blind to any. Growth counted, self-limited or not, at any temperature that the paper tried, unless one foreign solid stayed favoured. The figures are rev-vdW-DF2's. Its new cases are too few for a pass. Of 6 processes that grew the metal, it grew it in 3, but all of those are just old cases with one more dose. In 6 that grew an oxide or a nitride, it grew no metal, but nothing else either. For 7 precursors, its temperatures of decomposition were a mean 219 K from the published ones (42% of the absolute temperature; +162 K with its sign), or 120 K (23%; +40 K) if their carbon can become graphite, against 85 K for guessing their median. Many of the published ones are only upper bounds, and one is disputed. On the old cases, which are no test of the changes, it grew the metal in 19 of the 24 that did (RPBE in 4, and rev-vdW-DF2 in 2 if every adsorbate crowds every other), and wrongly in 3 of the 11 that didn't. It was off by 78 K (16%; +58 K) in 18 lowest reported temperatures of growth, against 47 K for guessing, and by 267 K (50%; +255 K) in 8 of decomposition, or 126 K (24%; +37 K) with graphite, against 86 K. Temperatures outside 50 to 650 °C count as those ends, and without graphite 9 of the 15 precursors didn't decompose below 650 °C. Most of the processes that grew the metal burn the ligands of Ru, Rh or Ir, and none confirms the model's growth from a chloride, or of a silicide or an aluminide. The model also missed our pass mark on published processes for Co, Cu, Ni, Pt, W and four nitrides, with no silicide or aluminide among them. They were listed beforehand, but the model was then changed after runs on closely related cycles, and a few weren't calculated. In rev-vdW-DF2 it grew the metal in 13 of 15 that did (7 if every adsorbate crowds every other, and 4 in RPBE), though two of those were only a Cu precursor's own decomposition. The count stayed at 13 until more of nitrogen's steps were added, which made it 14, but that came after these results had been seen, so the gain is no test. It grew the metal in just 2 of 12 more that had been set aside as poorer tests. It grew a conducting nitride in 2 of 10 that did, and only from 450 °C. Of 28 that gave an oxide, another nitride or nothing, it wrongly grew the conductor in 11 (4 with that crowding), and nothing in 14. With O₂ or O₃ as the only co-reactant, all 12 processes of Co, Cu, Ni and W really gave oxides, but it gave the metal in 7. It was off by a mean 122 K (23% of the absolute temperature; +89 K with its sign) in 11 lowest reported temperatures of growth, most of all on the nitrides, against 79 K for guessing their median. In 11 temperatures of decomposition, many only bounds and none on Cu or Ni, it was off by 264 K (51%; +264 K), or 135 K (26%; +84 K) with graphite, against 66 K. Those figures count as 650 °C the 2 that didn't grow below that, and the 7 that didn't decompose (1 with graphite)."], "members": [{"member": "Mo((CH3)3CN)2(N(CH3)2)2", "note": "No temperature can be given in RPBE. The precursor's carbon has no sink in the model's main runs, so any that stays shuts the face, and limits the growth by assumption. A lack of deposition by the precursor alone, or a window's upper end, is therefore no sign that it's stable. In the other limit, if its carbon can also become graphite with no barrier, which may be too easy, the precursor alone first goes on depositing at 550 °C in rev-vdW-DF2. Only bare C atoms and chains become graphite, so any other fragments can jam the face, and delay that by over 100 K."}, {"member": "Mo((CH3)3CN)2Cl2", "note": "No temperature can be given in RPBE. With shared crowding, none. The precursor's carbon has no sink in the model's main runs, so any that stays shuts the face, and limits the growth by assumption. A lack of deposition by the precursor alone, or a window's upper end, is therefore no sign that it's stable. In the other limit, if its carbon can also become graphite with no barrier, which may be too easy, the precursor alone first goes on depositing at 625 °C in rev-vdW-DF2. Only bare C atoms and chains become graphite, so any other fragments can jam the face, and delay that by over 100 K.", "rev-vdW-DF2": 898.0, "optB88-vdW": 898.0}, {"member": "Mo(N(CH3)2)4", "note": "No temperature can be given in RPBE. The precursor's carbon has no sink in the model's main runs, so any that stays shuts the face, and limits the growth by assumption. A lack of deposition by the precursor alone, or a window's upper end, is therefore no sign that it's stable. In the other limit, if its carbon can also become graphite with no barrier, which may be too easy, the precursor alone first goes on depositing at 525 °C in rev-vdW-DF2. Only bare C atoms and chains become graphite, so any other fragments can jam the face, and delay that by over 100 K.", "rev-vdW-DF2": 798.0, "optB88-vdW": 798.0}, {"member": "Mo(acac)3", "note": "No temperature can be given in r²SCAN+rVV10 and RPBE. In rev-vdW-DF2 and optB88-vdW it may lie at a temperature above 673 K whose equations couldn't be integrated. As the precursor lands, a ligand already lets go of much of its hold on the metal, so its binding includes that, and its first barriers aren't those of the whole molecule. Whether a search finds such a form is partly chance, and can make similar precursors' binding differ by over 2 eV. The precursor's carbon has no sink in the model's main runs, so any that stays shuts the face, and limits the growth by assumption. A lack of deposition by the precursor alone, or a window's upper end, is therefore no sign that it's stable. In the other limit, if its carbon can also become graphite with no barrier, which may be too easy, the precursor alone first goes on depositing at 625 °C in rev-vdW-DF2. Only bare C atoms and chains become graphite, so any other fragments can jam the face, and delay that by over 100 K. In rev-vdW-DF2 and optB88-vdW the equations couldn't be integrated at some temperatures up to 400 °C, which count as giving no growth.", "rev-vdW-DF2": 898.0, "optB88-vdW": 898.0}, {"member": "MoCp2Cl2", "note": "As the precursor lands, a ligand already lets go of much of its hold on the metal, so its binding includes that, and its first barriers aren't those of the whole molecule. Whether a search finds such a form is partly chance, and can make similar precursors' binding differ by over 2 eV. The precursor's carbon has no sink in the model's main runs, so any that stays shuts the face, and limits the growth by assumption. A lack of deposition by the precursor alone, or a window's upper end, is therefore no sign that it's stable. In the other limit, if its carbon can also become graphite with no barrier, which may be too easy, the precursor alone first goes on depositing at 400 °C in rev-vdW-DF2. Only bare C atoms and chains become graphite, so any other fragments can jam the face, and delay that by over 100 K.", "rev-vdW-DF2": 673.0, "r²SCAN+rVV10": 548.0, "optB88-vdW": 673.0, "RPBE": 698.0}, {"member": "MoO2(acac)2", "note": "No temperature can be given in r²SCAN+rVV10 and RPBE. In rev-vdW-DF2 and optB88-vdW it may lie at a temperature above 673 K whose equations couldn't be integrated. The precursor's carbon has no sink in the model's main runs, so any that stays shuts the face, and limits the growth by assumption. A lack of deposition by the precursor alone, or a window's upper end, is therefore no sign that it's stable. In the other limit, if its carbon can also become graphite with no barrier, which may be too easy, the precursor alone first goes on depositing at 625 °C in rev-vdW-DF2. Only bare C atoms and chains become graphite, so any other fragments can jam the face, and delay that by over 100 K. In optB88-vdW the equations couldn't be integrated at some temperatures up to 400 °C, which count as giving no growth.", "rev-vdW-DF2": 898.0, "optB88-vdW": 898.0}]}, {"quantity": "the width of the film's window of self-limited growth up to 400 °C, in K (25 for each temperature in it)", "methods_and_checks": ["Our own mean-field simulations of thermal ALD on one face of the film, every 25 °C from 50 to 650 °C, with rate constants from plane-wave DFT: rev-vdW-DF2's structures and vibrations, and each functional's single points. Doses are 10 Pa of the precursor for 2 s and 100 Pa of each co-reactant for 10 s. optB88-vdW is close kin to rev-vdW-DF2, and RPBE has no dispersion, which can give a molecule a false barrier to landing. The model has only the film's own surface and buries free carbon only where a quantity says so, so it can miss the decomposition that ends a real window. It assumes that by-products never return, so that an uphill cycle can run, that a dose of Si or B limits itself, and that just one layer of a compound film can react in a cycle, and mixes freely. It also assumes that H and a co-reactant's own species don't crowd the precursor's, though in DFT's layers they do. Many windows rest on that, so a note gives rev-vdW-DF2's value with shared crowding where it differs. Each cycle has its own list of steps, whose choice can change a carbon-bearing precursor's growth hundreds of times, and decide whether there is any. A full layer can jam, since a step's products need their whole size in it, which can give a false lack of growth. Growth can be very sensitive to those sizes: making one residue 7% smaller cut one cycle's a hundredfold, and giving fragments that differ only in H their own sizes, in place of one, moved some onsets by over 200 K, in several functionals alike. Growth counts as the film's where it's near its composition, the precursor doesn't go on depositing with its residues, and no one foreign solid stays favoured, with over one atom a nm² of its foreign elements on the face, through all the doses (in unlimited growth, the precursor's) of the last cycle, or of most of the last ones where they swing. One usually is after some dose, so a real film may be impure. Growth doesn't count as self-limited where a longer dose of the precursor, or of a co-reactant with Al or Zn, was found to raise the deposit steeply, to several layers. All four functionals put every checked deposition from a halide, a carbonyl or RuO4 too far uphill, by about half of its enthalpy's mean size, so a lack of growth, or etching, may be false even where they agree. This model missed our pass mark against published processes (70% of each outcome right, and temperatures within 50 K, better than guessing their median and 75% in order). So did an earlier version, whose cases guided its changes. It ran at its own doses, on flat faces, and is fitted to no case, but wasn't built blind to any. Growth counted, self-limited or not, at any temperature that the paper tried, unless one foreign solid stayed favoured. The figures are rev-vdW-DF2's. Its new cases are too few for a pass. Of 6 processes that grew the metal, it grew it in 3, but all of those are just old cases with one more dose. In 6 that grew an oxide or a nitride, it grew no metal, but nothing else either. For 7 precursors, its temperatures of decomposition were a mean 219 K from the published ones (42% of the absolute temperature; +162 K with its sign), or 120 K (23%; +40 K) if their carbon can become graphite, against 85 K for guessing their median. Many of the published ones are only upper bounds, and one is disputed. On the old cases, which are no test of the changes, it grew the metal in 19 of the 24 that did (RPBE in 4, and rev-vdW-DF2 in 2 if every adsorbate crowds every other), and wrongly in 3 of the 11 that didn't. It was off by 78 K (16%; +58 K) in 18 lowest reported temperatures of growth, against 47 K for guessing, and by 267 K (50%; +255 K) in 8 of decomposition, or 126 K (24%; +37 K) with graphite, against 86 K. Temperatures outside 50 to 650 °C count as those ends, and without graphite 9 of the 15 precursors didn't decompose below 650 °C. Most of the processes that grew the metal burn the ligands of Ru, Rh or Ir, and none confirms the model's growth from a chloride, or of a silicide or an aluminide. The model also missed our pass mark on published processes for Co, Cu, Ni, Pt, W and four nitrides, with no silicide or aluminide among them. They were listed beforehand, but the model was then changed after runs on closely related cycles, and a few weren't calculated. In rev-vdW-DF2 it grew the metal in 13 of 15 that did (7 if every adsorbate crowds every other, and 4 in RPBE), though two of those were only a Cu precursor's own decomposition. The count stayed at 13 until more of nitrogen's steps were added, which made it 14, but that came after these results had been seen, so the gain is no test. It grew the metal in just 2 of 12 more that had been set aside as poorer tests. It grew a conducting nitride in 2 of 10 that did, and only from 450 °C. Of 28 that gave an oxide, another nitride or nothing, it wrongly grew the conductor in 11 (4 with that crowding), and nothing in 14. With O₂ or O₃ as the only co-reactant, all 12 processes of Co, Cu, Ni and W really gave oxides, but it gave the metal in 7. It was off by a mean 122 K (23% of the absolute temperature; +89 K with its sign) in 11 lowest reported temperatures of growth, most of all on the nitrides, against 79 K for guessing their median. In 11 temperatures of decomposition, many only bounds and none on Cu or Ni, it was off by 264 K (51%; +264 K), or 135 K (26%; +84 K) with graphite, against 66 K. Those figures count as 650 °C the 2 that didn't grow below that, and the 7 that didn't decompose (1 with graphite)."], "members": [{"member": "Mo((CH3)3CN)2(N(CH3)2)2", "note": "The precursor's carbon has no sink in the model's main runs, so any that stays shuts the face, and limits the growth by assumption. A lack of deposition by the precursor alone, or a window's upper end, is therefore no sign that it's stable. In the other limit, if its carbon can also become graphite with no barrier, which may be too easy, the precursor alone first goes on depositing at 550 °C in rev-vdW-DF2. Only bare C atoms and chains become graphite, so any other fragments can jam the face, and delay that by over 100 K. Zn leaves as fast as its vapour pressure in the model allows at 50 to 100 °C in rev-vdW-DF2; 200 to 250 °C in r²SCAN+rVV10; 50 to 100 °C in optB88-vdW. That rate is an upper bound, and the pressure can be several powers of ten off, so any etching, onset or end of growth there is unsure.", "rev-vdW-DF2": 0.0, "r²SCAN+rVV10": 0.0, "optB88-vdW": 0.0, "RPBE": 0.0}, {"member": "Mo((CH3)3CN)2Cl2", "note": "The precursor's carbon has no sink in the model's main runs, so any that stays shuts the face, and limits the growth by assumption. A lack of deposition by the precursor alone, or a window's upper end, is therefore no sign that it's stable. In the other limit, if its carbon can also become graphite with no barrier, which may be too easy, the precursor alone first goes on depositing at 625 °C in rev-vdW-DF2. Only bare C atoms and chains become graphite, so any other fragments can jam the face, and delay that by over 100 K. Zn leaves as fast as its vapour pressure in the model allows at 50 to 100 °C in rev-vdW-DF2; 200 to 250 °C in r²SCAN+rVV10. That rate is an upper bound, and the pressure can be several powers of ten off, so any etching, onset or end of growth there is unsure.", "rev-vdW-DF2": 0.0, "r²SCAN+rVV10": 0.0, "optB88-vdW": 0.0, "RPBE": 0.0}, {"member": "Mo(N(CH3)2)4", "note": "The precursor's carbon has no sink in the model's main runs, so any that stays shuts the face, and limits the growth by assumption. A lack of deposition by the precursor alone, or a window's upper end, is therefore no sign that it's stable. In the other limit, if its carbon can also become graphite with no barrier, which may be too easy, the precursor alone first goes on depositing at 525 °C in rev-vdW-DF2. Only bare C atoms and chains become graphite, so any other fragments can jam the face, and delay that by over 100 K. Zn leaves as fast as its vapour pressure in the model allows at 50 to 100 °C in rev-vdW-DF2; 200 to 250 °C in r²SCAN+rVV10; 50 to 75 °C in optB88-vdW. That rate is an upper bound, and the pressure can be several powers of ten off, so any etching, onset or end of growth there is unsure.", "rev-vdW-DF2": 0.0, "r²SCAN+rVV10": 0.0, "optB88-vdW": 0.0, "RPBE": 0.0}, {"member": "Mo(acac)3", "note": "As the precursor lands, a ligand already lets go of much of its hold on the metal, so its binding includes that, and its first barriers aren't those of the whole molecule. Whether a search finds such a form is partly chance, and can make similar precursors' binding differ by over 2 eV. The precursor's carbon has no sink in the model's main runs, so any that stays shuts the face, and limits the growth by assumption. A lack of deposition by the precursor alone, or a window's upper end, is therefore no sign that it's stable. In the other limit, if its carbon can also become graphite with no barrier, which may be too easy, the precursor alone first goes on depositing at 625 °C in rev-vdW-DF2. Only bare C atoms and chains become graphite, so any other fragments can jam the face, and delay that by over 100 K. In rev-vdW-DF2 and optB88-vdW the equations couldn't be integrated at some temperatures up to 400 °C, which count as giving no growth. Zn leaves as fast as its vapour pressure in the model allows at 50 to 75 °C in rev-vdW-DF2; 200 to 250 °C in r²SCAN+rVV10; 50 to 75 °C in optB88-vdW. That rate is an upper bound, and the pressure can be several powers of ten off, so any etching, onset or end of growth there is unsure.", "rev-vdW-DF2": 0.0, "r²SCAN+rVV10": 0.0, "optB88-vdW": 0.0, "RPBE": 0.0}, {"member": "MoBr4", "note": "Zn leaves as fast as its vapour pressure in the model allows at 50 °C in rev-vdW-DF2; 200 °C in r²SCAN+rVV10. That rate is an upper bound, and the pressure can be several powers of ten off, so any etching, onset or end of growth there is unsure.", "rev-vdW-DF2": 0.0, "r²SCAN+rVV10": 0.0, "optB88-vdW": 0.0, "RPBE": 0.0}, {"member": "MoCl4", "note": "Zn leaves as fast as its vapour pressure in the model allows at 200 °C in r²SCAN+rVV10. That rate is an upper bound, and the pressure can be several powers of ten off, so any etching, onset or end of growth there is unsure.", "rev-vdW-DF2": 0.0, "r²SCAN+rVV10": 0.0, "optB88-vdW": 0.0, "RPBE": 0.0}, {"member": "MoCl5", "note": "MoCl4 or Zn leaves as fast as its vapour pressure in the model allows at 275 to 300 °C in r²SCAN+rVV10; 50 °C in optB88-vdW. That rate is an upper bound, and the pressure can be several powers of ten off, so any etching, onset or end of growth there is unsure.", "rev-vdW-DF2": 0.0, "r²SCAN+rVV10": 0.0, "optB88-vdW": 0.0, "RPBE": 0.0}, {"member": "MoCp2Cl2", "note": "As the precursor lands, a ligand already lets go of much of its hold on the metal, so its binding includes that, and its first barriers aren't those of the whole molecule. Whether a search finds such a form is partly chance, and can make similar precursors' binding differ by over 2 eV. The precursor's carbon has no sink in the model's main runs, so any that stays shuts the face, and limits the growth by assumption. A lack of deposition by the precursor alone, or a window's upper end, is therefore no sign that it's stable. In the other limit, if its carbon can also become graphite with no barrier, which may be too easy, the precursor alone first goes on depositing at 400 °C in rev-vdW-DF2. Only bare C atoms and chains become graphite, so any other fragments can jam the face, and delay that by over 100 K. Zn leaves as fast as its vapour pressure in the model allows at 100 °C in rev-vdW-DF2; 200 °C in r²SCAN+rVV10. That rate is an upper bound, and the pressure can be several powers of ten off, so any etching, onset or end of growth there is unsure.", "rev-vdW-DF2": 0.0, "r²SCAN+rVV10": 0.0, "optB88-vdW": 0.0, "RPBE": 0.0}, {"member": "MoF5", "note": "MoF4 or Zn leaves as fast as its vapour pressure in the model allows at 100 °C in rev-vdW-DF2; 175 to 225 °C in r²SCAN+rVV10; 150 to 175 °C in optB88-vdW. That rate is an upper bound, and the pressure can be several powers of ten off, so any etching, onset or end of growth there is unsure.", "rev-vdW-DF2": 0.0, "r²SCAN+rVV10": 0.0, "optB88-vdW": 0.0, "RPBE": 0.0}, {"member": "MoF6", "note": "Zn leaves as fast as its vapour pressure in the model allows at 200 °C in r²SCAN+rVV10. That rate is an upper bound, and the pressure can be several powers of ten off, so any etching, onset or end of growth there is unsure.", "rev-vdW-DF2": 0.0, "r²SCAN+rVV10": 0.0, "optB88-vdW": 0.0, "RPBE": 0.0}, {"member": "MoI4", "note": "MoI3 or Zn leaves as fast as its vapour pressure in the model allows at 400 to 425 °C in rev-vdW-DF2; 200 and 425 to 525 °C in r²SCAN+rVV10; 425 to 450 °C in optB88-vdW. That rate is an upper bound, and the pressure can be several powers of ten off, so any etching, onset or end of growth there is unsure. In rev-vdW-DF2 MoI4's dose is over 10,000 times its vapour pressure at 50 to 75 °C, so it would probably just condense there. The model doesn't let it, so any growth there may be false. At 175 °C in RPBE the cycles don't settle, but swing, and their mean is given. Such swings need the model's uniform layer, and may not be real.", "rev-vdW-DF2": 0.0, "r²SCAN+rVV10": 0.0, "optB88-vdW": 0.0, "RPBE": 0.0}, {"member": "MoO2(acac)2", "note": "The precursor's carbon has no sink in the model's main runs, so any that stays shuts the face, and limits the growth by assumption. A lack of deposition by the precursor alone, or a window's upper end, is therefore no sign that it's stable. In the other limit, if its carbon can also become graphite with no barrier, which may be too easy, the precursor alone first goes on depositing at 625 °C in rev-vdW-DF2. Only bare C atoms and chains become graphite, so any other fragments can jam the face, and delay that by over 100 K. In optB88-vdW the equations couldn't be integrated at some temperatures up to 400 °C, which count as giving no growth. Zn leaves as fast as its vapour pressure in the model allows at 75 to 100 °C in rev-vdW-DF2; 200 to 225 °C in r²SCAN+rVV10; 50 to 75 °C in optB88-vdW. That rate is an upper bound, and the pressure can be several powers of ten off, so any etching, onset or end of growth there is unsure.", "rev-vdW-DF2": 0.0, "r²SCAN+rVV10": 0.0, "optB88-vdW": 0.0, "RPBE": 0.0}, {"member": "MoO2Br2", "note": "Zn leaves as fast as its vapour pressure in the model allows at 200 °C in r²SCAN+rVV10. That rate is an upper bound, and the pressure can be several powers of ten off, so any etching, onset or end of growth there is unsure. Near or below the simulated amounts of O*, DFT's layers rebuild the face or react, so their saturation is unsure, and a real face may go on reacting.", "rev-vdW-DF2": 0.0, "r²SCAN+rVV10": 0.0, "optB88-vdW": 0.0, "RPBE": 0.0}, {"member": "MoO2Cl2", "note": "Zn leaves as fast as its vapour pressure in the model allows at 200 °C in r²SCAN+rVV10. That rate is an upper bound, and the pressure can be several powers of ten off, so any etching, onset or end of growth there is unsure. Near or below the simulated amounts of O*, DFT's layers rebuild the face or react, so their saturation is unsure, and a real face may go on reacting.", "rev-vdW-DF2": 0.0, "r²SCAN+rVV10": 0.0, "optB88-vdW": 0.0, "RPBE": 0.0}, {"member": "MoO2F2", "note": "Zn leaves as fast as its vapour pressure in the model allows at 50 °C in rev-vdW-DF2; 200 °C in r²SCAN+rVV10. That rate is an upper bound, and the pressure can be several powers of ten off, so any etching, onset or end of growth there is unsure. Near or below the simulated amounts of O*, DFT's layers rebuild the face or react, so their saturation is unsure, and a real face may go on reacting.", "rev-vdW-DF2": 0.0, "r²SCAN+rVV10": 0.0, "optB88-vdW": 0.0, "RPBE": 0.0}, {"member": "MoO2I2", "note": "Zn leaves as fast as its vapour pressure in the model allows at 200 °C in r²SCAN+rVV10. That rate is an upper bound, and the pressure can be several powers of ten off, so any etching, onset or end of growth there is unsure. In rev-vdW-DF2 MoO2I2's dose is over 10,000 times its vapour pressure at 50 to 75 °C, so it would probably just condense there. The model doesn't let it, so any growth there may be false. Near or below the simulated amounts of O*, DFT's layers rebuild the face or react, so their saturation is unsure, and a real face may go on reacting.", "rev-vdW-DF2": 0.0, "r²SCAN+rVV10": 0.0, "optB88-vdW": 0.0, "RPBE": 0.0}, {"member": "MoOCl3", "note": "MoCl3 or MoCl4 or MoOCl2 or Zn leaves as fast as its vapour pressure in the model allows at 200 and 250 °C in r²SCAN+rVV10; 50 to 150 and 350 to 375 °C in optB88-vdW. That rate is an upper bound, and the pressure can be several powers of ten off, so any etching, onset or end of growth there is unsure. ", "rev-vdW-DF2": 0.0, "r²SCAN+rVV10": 0.0, "optB88-vdW": 0.0, "RPBE": 0.0}, {"member": "MoOCl4", "note": "Near or below the simulated amounts of O*, DFT's layers rebuild the face or react, so their saturation is unsure, and a real face may go on reacting.", "rev-vdW-DF2": 0.0, "r²SCAN+rVV10": 0.0, "optB88-vdW": 0.0, "RPBE": 0.0}, {"member": "MoOF4", "note": "Zn or ZnF2 leaves as fast as its vapour pressure in the model allows at 75 °C in rev-vdW-DF2; 200 and 425 to 450 °C in r²SCAN+rVV10. That rate is an upper bound, and the pressure can be several powers of ten off, so any etching, onset or end of growth there is unsure.", "rev-vdW-DF2": 0.0, "r²SCAN+rVV10": 0.0, "optB88-vdW": 0.0, "RPBE": 0.0}], "agreement": {"margin": 25.0, "all methods but RPBE": {"on_each_member's_sign": {"agree": 0, "disagree": 0, "too_close_to_tell": 19}, "on_each_pair's_order": {"agree": 0, "disagree": 0, "too_close_to_tell": 171}}, "all methods": {"on_each_member's_sign": {"agree": 0, "disagree": 0, "too_close_to_tell": 19}, "on_each_pair's_order": {"agree": 0, "disagree": 0, "too_close_to_tell": 171}}, "r²SCAN+rVV10 against rev-vdW-DF2": {"on_each_member's_sign": {"agree": 0, "disagree": 0, "too_close_to_tell": 19}, "on_each_pair's_order": {"agree": 0, "disagree": 0, "too_close_to_tell": 171}, "mean_difference": 0.0, "mean_absolute_difference_as_percent_of_the_mean_size": null, "mean_absolute_difference_in_changes_between_members_as_percent_of_their_mean_size": null}, "optB88-vdW against rev-vdW-DF2": {"on_each_member's_sign": {"agree": 0, "disagree": 0, "too_close_to_tell": 19}, "on_each_pair's_order": {"agree": 0, "disagree": 0, "too_close_to_tell": 171}, "mean_difference": 0.0, "mean_absolute_difference_as_percent_of_the_mean_size": null, "mean_absolute_difference_in_changes_between_members_as_percent_of_their_mean_size": null}, "RPBE against rev-vdW-DF2": {"on_each_member's_sign": {"agree": 0, "disagree": 0, "too_close_to_tell": 19}, "on_each_pair's_order": {"agree": 0, "disagree": 0, "too_close_to_tell": 171}, "mean_difference": 0.0, "mean_absolute_difference_as_percent_of_the_mean_size": null, "mean_absolute_difference_in_changes_between_members_as_percent_of_their_mean_size": null}}}]}